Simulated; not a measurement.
{"series": "The wires of Mo (bcc) along [111]", "what_changes": "the diameter, and with it the cross-section's shape and any surplus element", "about": "These values are gathered from the members' own records, and the series may have further members that aren't given here. A pair of members is compared in the methods that have both. The methods disagree on it if two put it in opposite orders, each by more than any stated margin, and it's otherwise too close to tell if one is within that margin. Signs are counted likewise. A percentage is null where the mean size is within the margin. Agreement between methods doesn't show that they're right.", "quantities": [{"quantity": "the ballistic conductance per area along [111], in 1/(fΩ m²)", "methods_and_checks": [{"for": ["0.47 nm, of Mo3", "0.60 nm, of Mo5", "0.86 nm, of Mo10", "0.94 nm, of Mo12", "1.18 nm, of Mo19", "1.64 nm, of Mo37"], "about": "Plane-wave DFT in VASP, for perfect, free-standing cuts through the crystal, relaxed in r²SCAN in their shortest repeat, and scaled to each other method's lattice. PBEsol+SOC has spin–orbit coupling. Sizes are nominal. The ballistic conductance counts the open channels at 300 K, and isn't a resistivity. It hasn't been checked against measurements."}, {"for": ["2.11 nm, of Mo61"], "about": "Plane-wave DFT in VASP, for perfect, free-standing cuts through the crystal, relaxed in r²SCAN in their shortest repeat, and scaled to each other method's lattice. Sizes are nominal. The ballistic conductance counts the open channels at 300 K, and isn't a resistivity. It hasn't been checked against measurements."}], "members": [{"member": "0.47 nm, of Mo3", "note": "The density hadn't fully settled in the relaxation's last step, so the structure and the moments that are listed with it are less sure. It has moments in r²SCAN, unlike the bulk in these runs. r²SCAN tends to overestimate a metal's moments, so they may be too large or spurious. The largest moment in r²SCAN was 0.36 μB in the relaxation, and 0.57 μB in a final run from those moments, with a narrower smearing and denser k-points, so the moments are unsure. The methods differ by over half on the largest moment, which is part of their spread. In r²SCAN and RPBE two starts ended in different states of the spins. ", "r²SCAN": 1.6, "PBEsol": 3.19, "RPBE": 3.08, "PBEsol+SOC": 3.17}, {"member": "0.60 nm, of Mo5", "note": "In r²SCAN two starts ended in different states of the spins. ", "r²SCAN": 1.62, "PBEsol": 1.64, "RPBE": 1.6, "PBEsol+SOC": 1.64}, {"member": "0.86 nm, of Mo10", "note": "It has moments in r²SCAN, unlike the bulk in these runs. r²SCAN tends to overestimate a metal's moments, so they may be too large or spurious. The methods differ by over half on the largest moment, which is part of their spread. In r²SCAN two starts ended in different states of the spins, and this is the lowest that we found.", "r²SCAN": 1.3, "PBEsol": 1.53, "RPBE": 1.4, "PBEsol+SOC": 1.52}, {"member": "0.94 nm, of Mo12", "note": "It has moments in r²SCAN, unlike the bulk in these runs. r²SCAN tends to overestimate a metal's moments, so they may be too large or spurious. The methods differ by over half on the largest moment, which is part of their spread. In r²SCAN two starts ended in different states of the spins, and this is the lowest that we found.", "r²SCAN": 1.15, "PBEsol": 1.19, "RPBE": 1.12, "PBEsol+SOC": 1.2}, {"member": "1.18 nm, of Mo19", "r²SCAN": 1.29, "PBEsol": 1.4, "RPBE": 1.34, "PBEsol+SOC": 1.36}, {"member": "1.64 nm, of Mo37", "r²SCAN": 1.31, "PBEsol": 1.36, "RPBE": 1.31, "PBEsol+SOC": 1.35}, {"member": "2.11 nm, of Mo61", "r²SCAN": 1.18, "PBEsol": 1.26, "RPBE": 1.2}], "agreement": {"margin": 0.04, "all methods": {"on_each_member's_sign": {"agree": 7, "disagree": 0}, "on_each_pair's_order": {"agree": 16, "disagree": 0, "too_close_to_tell": 5}}, "PBEsol against r²SCAN": {"on_each_member's_sign": {"agree": 7, "disagree": 0}, "on_each_pair's_order": {"agree": 16, "disagree": 0, "too_close_to_tell": 5}, "mean_difference": 0.303, "mean_absolute_difference_as_percent_of_the_mean_size": 22.4, "mean_absolute_difference_in_changes_between_members_as_percent_of_their_mean_size": 226.9}, "RPBE against r²SCAN": {"on_each_member's_sign": {"agree": 7, "disagree": 0}, "on_each_pair's_order": {"agree": 16, "disagree": 0, "too_close_to_tell": 5}, "mean_difference": 0.229, "mean_absolute_difference_as_percent_of_the_mean_size": 18.0, "mean_absolute_difference_in_changes_between_members_as_percent_of_their_mean_size": 212.3}, "PBEsol+SOC against r²SCAN": {"on_each_member's_sign": {"agree": 6, "disagree": 0}, "on_each_pair's_order": {"agree": 11, "disagree": 0, "too_close_to_tell": 4}, "mean_difference": 0.328, "mean_absolute_difference_as_percent_of_the_mean_size": 23.8, "mean_absolute_difference_in_changes_between_members_as_percent_of_their_mean_size": 252.6}}}, {"quantity": "the excess energy over the bulk and any surplus element, for the nominal surface, in J/m²", "methods_and_checks": [{"for": ["0.47 nm, of Mo3", "0.60 nm, of Mo5", "0.86 nm, of Mo10", "0.94 nm, of Mo12", "1.18 nm, of Mo19", "1.64 nm, of Mo37"], "about": "Plane-wave DFT in VASP, for perfect, free-standing cuts through the crystal, relaxed in r²SCAN in their shortest repeat, and scaled to each other method's lattice. PBEsol+SOC has spin–orbit coupling. Sizes are nominal. The ballistic conductance counts the open channels at 300 K, and isn't a resistivity. It hasn't been checked against measurements."}, {"for": ["2.11 nm, of Mo61"], "about": "Plane-wave DFT in VASP, for perfect, free-standing cuts through the crystal, relaxed in r²SCAN in their shortest repeat, and scaled to each other method's lattice. Sizes are nominal. The ballistic conductance counts the open channels at 300 K, and isn't a resistivity. It hasn't been checked against measurements."}], "members": [{"member": "0.47 nm, of Mo3", "note": "The density hadn't fully settled in the relaxation's last step, so the structure and the moments that are listed with it are less sure. It has moments in r²SCAN, unlike the bulk in these runs. r²SCAN tends to overestimate a metal's moments, so they may be too large or spurious. The largest moment in r²SCAN was 0.36 μB in the relaxation, and 0.57 μB in a final run from those moments, with a narrower smearing and denser k-points, so the moments are unsure. The methods differ by over half on the largest moment, which is part of their spread. In r²SCAN and RPBE two starts ended in different states of the spins. ", "r²SCAN": 3.24, "PBEsol": 3.38, "RPBE": 2.79}, {"member": "0.60 nm, of Mo5", "note": "In r²SCAN two starts ended in different states of the spins. ", "r²SCAN": 3.24, "PBEsol": 3.36, "RPBE": 2.77}, {"member": "0.86 nm, of Mo10", "note": "It has moments in r²SCAN, unlike the bulk in these runs. r²SCAN tends to overestimate a metal's moments, so they may be too large or spurious. The methods differ by over half on the largest moment, which is part of their spread. In r²SCAN two starts ended in different states of the spins, and this is the lowest that we found.", "r²SCAN": 3.29, "PBEsol": 3.43, "RPBE": 2.86}, {"member": "0.94 nm, of Mo12", "note": "It has moments in r²SCAN, unlike the bulk in these runs. r²SCAN tends to overestimate a metal's moments, so they may be too large or spurious. The methods differ by over half on the largest moment, which is part of their spread. In r²SCAN two starts ended in different states of the spins, and this is the lowest that we found.", "r²SCAN": 3.28, "PBEsol": 3.4, "RPBE": 2.84}, {"member": "1.18 nm, of Mo19", "r²SCAN": 3.22, "PBEsol": 3.34, "RPBE": 2.8}, {"member": "1.64 nm, of Mo37", "r²SCAN": 3.18, "PBEsol": 3.29, "RPBE": 2.76}, {"member": "2.11 nm, of Mo61", "r²SCAN": 3.18, "PBEsol": 3.29, "RPBE": 2.77}], "agreement": {"margin": 0.03, "all methods": {"on_each_member's_sign": {"agree": 7, "disagree": 0}, "on_each_pair's_order": {"agree": 10, "disagree": 0, "too_close_to_tell": 11}}, "PBEsol against r²SCAN": {"on_each_member's_sign": {"agree": 7, "disagree": 0}, "on_each_pair's_order": {"agree": 15, "disagree": 0, "too_close_to_tell": 6}, "mean_difference": 0.123, "mean_absolute_difference_as_percent_of_the_mean_size": 3.8, "mean_absolute_difference_in_changes_between_members_as_percent_of_their_mean_size": 27.3}, "RPBE against r²SCAN": {"on_each_member's_sign": {"agree": 7, "disagree": 0}, "on_each_pair's_order": {"agree": 11, "disagree": 0, "too_close_to_tell": 10}, "mean_difference": -0.434, "mean_absolute_difference_as_percent_of_the_mean_size": 13.4, "mean_absolute_difference_in_changes_between_members_as_percent_of_their_mean_size": 47.3}}}]}